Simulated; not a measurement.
{"material": "Pa-3 PdAs₂(110) on Fm-3m ZrO₂(110)", "family": "metals on semiconductors and insulators", "design": {"substrate": "ZrO2 Fm-3m", "film": "PdAs2", "fit": 1}, "method": "One abrupt interface between two stoichiometric slabs in vacuum, at 0 K, with the film strained to the substrate. Indices are on the axes of each space group's standard setting. Each crystal was relaxed beforehand in r²SCAN+rVV10 in VASP. The learned potential PET-MAD ranked its faces and endings, and with D3 chose the arrangement, and but for magnetic metals and some other magnets set the film's thinning and inner displacements and each slab's far face, which DFT holds as they are. r²SCAN+rVV10 in our DFT code (PAW, 480 eV, dipole correction) relaxed up to 6 Å on each side of the interface, and the same atoms of each slab alone, for up to three pairs of endings. The values are those of the pair with the highest work of separation less the cost of its two cuts, which is the potential's less what the bare slabs gain in DFT. Band edges are those of the unstrained bulk crystals in HSE06, plus any spin–orbit shift from r²SCAN in VASP, lined up by the atoms' potentials in each slab's middle, and followed to the interface along any field there.", "check_against_measurements": {"summary": "The barriers were compared with published measurements on 249 pairs, whatever face was measured and with a pair's two barriers related by its measured gap, and were 0.45 eV off for electrons and 0.53 for holes (root mean square), with the largest misses on wide gaps. Their differences between two substrates under one metal beat predicting none, though for electrons only narrowly without the gaps of over 5 eV, but those between two metals on one substrate didn't: they were 0.44 eV off against 0.38, though 70% of those measured at 0.2 eV or more had the right sign. The works were compared with those of 62 pairs, mostly from liquid drops on ceramics or glass and then raised by 28% (the median by which the solid metals' calculated surface energies exceed their liquids' measured surface tensions), and were 0.76 J/m² too high on average, most of all on nitrides, SiC and diamond, and their differences were worse than predicting none (1.04 against 0.54 J/m²). The dipole is unchecked. Where two metals' barriers were calculated to differ by 0.65 eV or more, the measured difference was typically a third of that, so a ranking of metals is the calculation's, and may not hold in real contacts. The 25 electron barriers that were calculated at 0.6 eV or less, with 1.5 eV or more for holes, were 0.5 eV too low on average. About a fifth of the library was added after this comparison: most of its magnets, ordered alloys and semimetals, every crystal of over 24 atoms, and those with Pr, Nd or a noble gas. Eleven electron barriers with those metals, seven of them Cr's, were then 0.77 eV off, or 0.43 without Cr on BN, which was 2.2 eV too low. Three more were stopped unfinished.", "properties": {"electron barrier": {"bar": "missed, with an error in a change of substrate of 0.63 eV, against a bar of 0.40 and 1.31 for predicting no change", "least_change_taken_as_resolved": "0.65 eV"}, "hole barrier": {"bar": "missed, with an error in a change of substrate of 0.80 eV, against a bar of 0.40 and 1.71 for predicting no change", "least_change_taken_as_resolved": "0.8 eV"}}, "failed": {"a barrier's change between two metals on one substrate": "an error of 0.44 eV, against a bar of 0.40 and 0.38 for predicting no change", "work of separation": "an error in a change of 1.04 J/m², against a bar of 0.45 and 0.54 for predicting no change"}}, "known_limit": "Against measurements of liquid metals on crystals with a gap, this method's works of separation did worse than predicting no change. They are those of ideal, clean faces, and can be many times the measured ones, above all on diamond, SiC and nitrides. Our DFT code often warns that a k-mesh, which is shifted off Γ, lacks the crystal's symmetry. For 107 bulk crystals with that warning, the HSE06 gaps were within 0.1 eV of VASP's. Its effect on the slabs is untested.", "warnings": ["Nothing tests how far the two crystals would react in time, or whether this interface could be grown. Other faces, endings or oxygen contents can give very different values."], "caution": "Some of these results are doubtful; see the notes after them.", "substrate": {"formula": "ZrO2", "space_group": "Fm-3m", "lattice_lengths_A": [5.081, 5.081, 5.081], "face": "(110)", "cells_in_the_ending": 1, "outer_planes_before_relaxing": "ZrO₂, ZrO₂ at 1.8 Å", "on_the_relaxed_bare_face": "each element's outermost atom lies at a depth of 0.0 Å for O and 0.3 Å for Zr", "hse06_gap_eV": 5.0, "r2scan_rvv10_gap_without_spin_orbit_coupling_eV": 3.89, "spin_orbit_coupling_included": true, "bare_ionisation_energy_eV": 6.54, "bare_electron_affinity_eV": 1.54}, "film": {"formula": "PdAs2", "space_group": "Pa-3", "lattice_lengths_A": [6.01, 6.01, 6.01], "face": "(110)", "cells_in_the_ending": 1, "outer_planes_before_relaxing": "As, Pd₂As₂ at 1.0 Å, As₂ at 2.1 Å (the cut goes through a plane of As₂, and leaves it partly filled, with As)", "on_the_relaxed_bare_face": "each element's outermost atom lies at a depth of 0.0 Å for As and 0.7 Å for Pd", "note": "The lattice lengths are the unstrained crystal's, and the bare levels the strained film's.", "bare_work_function_eV": 4.61}, "fit": "1 cell of PdAs₂(110) on 3 of ZrO₂(110), with [001] along [1-1-2], in 54.8 Å² and 135 atoms; the film is strained by +3.5% and +3.5% in the plane and −3.1% along its normal", "values": {"electron_barrier_eV": 1.35, "hole_barrier_eV": 3.65, "work_of_separation_J_per_m2": 0.84, "shortest_distance_across_A": 1.83, "interface_dipole_eV": 1.72}, "standard_errors": {}, "definitions": {"electron_barrier_eV": "The substrate's conduction edge less the Fermi level.", "hole_barrier_eV": "The Fermi level less the substrate's valence edge.", "work_of_separation_J_per_m2": "The energy to part the interface into two relaxed slabs, with the film still strained.", "shortest_distance_across_A": "The shortest distance between an atom of the substrate and one of the film.", "interface_dipole_eV": "How far joining raises the film's levels against the substrate's, from where a common vacuum level puts them."}, "search": ["the learned potential PET-MAD, with D3's dispersion, relaxed 32 placings, and has a work of separation of 1.02 J/m² for this one", "ZrO₂ ends, before relaxing and in one cell of its face, in ZrO₂, ZrO₂ at 1.8 Å", "PdAs₂ ends, before relaxing and in one cell of its face, in As, Pd₂As₂ at 1.0 Å, As₂ at 2.1 Å (the cut goes through a plane of As₂, and leaves it partly filled, with As)"], "other_endings": [], "bonding": "shortest distance across 1.83 Å (As–O, the film's atom first); contacts within 1.17 times their covalent radii and 0.7 Å of both atoms' shortest: As–O 3.7 per nm² at 1.83–1.90 Å, As–Zr 3.7 per nm² at 2.80–2.87 Å, Pd–Zr 1.8 per nm² at 2.89 Å", "structure": {"cell_A": [[3.593, 5.081, 0.0], [-7.185, 5.081, 0.0], [0.0, 0.0, 44.8]], "symbols": "Zr O O Zr O O Zr O O Zr O O Zr O O Zr O O Zr O O Zr O O Zr O O Zr O O Zr O O Zr O O Zr O O Zr O O Zr O O Zr O O Zr O O Zr O O Zr O O Zr O O Zr O O Zr O O Zr O O Zr O O Zr O O Zr O O Zr O O Zr O O Zr O O Zr O O Zr O O Zr O O Zr O O As Pd Pd As As As As Pd Pd As As As As Pd Pd As As As As Pd Pd As As As As Pd Pd As As As As Pd Pd As As As", "substrate_atoms": 99, "positions_from_the_learned_potential_A": [[-3.59, 5.08, 6.96], [-1.8, 6.31, 6.7], [-5.39, 3.86, 6.7], [-1.79, 7.62, 8.35], [-3.59, 8.88, 8.53], [-3.59, 6.35, 8.53], [-3.59, 5.08, 10.4], [-1.8, 6.35, 10.33], [-5.39, 3.82, 10.33], [-1.8, 7.62, 12.12], [-3.59, 8.89, 12.12], [-3.59, 6.35, 12.12], [-3.59, 5.08, 13.91], [-1.8, 6.35, 13.91], [-5.39, 3.81, 13.91], [-1.8, 7.62, 15.71], [-3.59, 8.89, 15.71], [-3.59, 6.35, 15.71], [-3.59, 5.08, 17.51], [-1.8, 6.35, 17.51], [-5.39, 3.81, 17.51], [-1.8, 7.62, 19.3], [-3.59, 8.89, 19.3], [-3.59, 6.35, 19.3], [-3.65, 5.09, 21.06], [-1.7, 6.33, 21.19], [-5.36, 3.81, 21.1], [-1.79, 7.52, 23.07], [-3.54, 8.87, 22.87], [-3.63, 6.41, 22.84], [-3.79, 5.13, 24.56], [-1.86, 6.01, 24.57], [-1.86, 8.82, 24.72], [-3.59, 10.16, 6.96], [-5.39, 6.31, 6.7], [1.8, 3.86, 6.7], [-5.39, 7.62, 8.35], [0.0, 3.8, 8.53], [0.0, 1.27, 8.53], [3.59, 5.08, 10.4], [-5.39, 6.35, 10.33], [1.8, 3.82, 10.33], [1.8, 2.54, 12.12], [0.0, 3.81, 12.12], [-0.0, 1.27, 12.12], [0.0, 0.0, 13.91], [-5.39, 6.35, 13.91], [1.8, 3.81, 13.91], [1.8, 2.54, 15.71], [0.0, 3.81, 15.71], [-0.0, 1.27, 15.71], [0.0, 0.0, 17.51], [-5.39, 6.35, 17.51], [1.8, 3.81, 17.51], [1.8, 2.54, 19.3], [0.0, 3.81, 19.3], [-0.0, 1.27, 19.3], [-3.57, 10.11, 21.06], [-5.46, 6.34, 21.14], [1.81, 3.8, 21.1], [1.8, 2.58, 22.96], [-0.04, 3.86, 22.82], [-0.19, 1.26, 23.04], [-3.55, 10.08, 24.62], [-5.42, 6.3, 24.6], [1.81, 3.87, 24.58], [0.0, 5.08, 6.96], [1.8, 6.31, 6.7], [-1.8, 3.86, 6.7], [-1.79, 2.54, 8.35], [-3.59, 3.8, 8.53], [0.0, 6.35, 8.53], [-0.0, 5.08, 10.4], [-1.8, 1.27, 10.33], [-1.8, 3.82, 10.33], [-1.8, 2.54, 12.12], [-3.59, 3.81, 12.12], [-0.0, 6.35, 12.12], [-0.0, 5.08, 13.91], [-1.8, 1.27, 13.91], [-1.8, 3.81, 13.91], [-1.8, 2.54, 15.71], [-3.59, 3.81, 15.71], [-0.0, 6.35, 15.71], [-0.0, 5.08, 17.51], [1.8, 6.35, 17.51], [-1.8, 3.81, 17.51], [-1.8, 2.54, 19.3], [-3.59, 3.81, 19.3], [-0.0, 6.35, 19.3], [0.02, 5.08, 21.01], [1.78, 6.36, 21.08], [-1.82, 3.81, 21.06], [-1.78, 2.61, 22.74], [-3.56, 3.84, 22.94], [0.2, 6.4, 23.15], [0.0, 4.98, 24.64], [1.73, 6.05, 25.58], [-1.46, 3.39, 24.8], [-2.83, 6.59, 38.1], [0.24, 1.52, 37.37], [-3.36, 4.29, 37.39], [-4.9, 7.98, 37.42], [1.85, 5.29, 37.71], [-0.94, 7.27, 36.71], [-1.12, 3.48, 36.66], [-3.22, 7.81, 35.5], [0.36, 5.31, 35.63], [-6.3, 5.18, 35.55], [-3.9, 5.4, 35.35], [-1.83, 2.2, 34.68], [1.69, 3.45, 34.47], [-3.2, 3.99, 33.46], [0.34, 1.48, 33.51], [-1.02, 5.36, 33.52], [-1.77, 7.69, 33.47], [2.59, 4.61, 32.51], [-4.6, 5.88, 32.39], [0.39, 5.27, 31.44], [-3.22, 7.81, 31.42], [-2.62, 2.68, 31.4], [-0.18, 2.76, 31.43], [-5.42, 4.67, 30.46], [-1.83, 5.95, 30.33], [0.35, 1.43, 29.34], [-3.2, 3.98, 29.35], [-4.7, 7.9, 29.37], [1.83, 5.17, 29.4], [-1.0, 7.1, 28.35], [-1.03, 3.31, 28.14], [-3.21, 7.73, 27.48], [0.3, 5.22, 27.44], [-6.3, 5.06, 27.38], [-3.87, 5.33, 27.35], [-2.38, 2.61, 26.19]], "relaxed_positions_A": [[-3.59, 5.08, 6.96], [-1.8, 6.31, 6.7], [-5.39, 3.86, 6.7], [-1.79, 7.62, 8.35], [-3.59, 8.88, 8.53], [-3.59, 6.35, 8.53], [-3.59, 5.08, 10.4], [-1.8, 6.35, 10.33], [-5.39, 3.82, 10.33], [-1.8, 7.62, 12.12], [-3.59, 8.89, 12.12], [-3.59, 6.35, 12.12], [-3.59, 5.08, 13.91], [-1.8, 6.35, 13.91], [-5.39, 3.81, 13.91], [-1.8, 7.62, 15.71], [-3.59, 8.89, 15.71], [-3.59, 6.35, 15.71], [-3.59, 5.08, 17.51], [-1.8, 6.35, 17.51], [-5.39, 3.81, 17.51], [-1.8, 7.62, 19.3], [-3.59, 8.89, 19.3], [-3.59, 6.35, 19.3], [-3.65, 5.09, 21.09], [-1.72, 6.33, 21.16], [-5.37, 3.81, 21.08], [-1.79, 7.5, 23.09], [-3.54, 8.84, 22.87], [-3.63, 6.37, 22.84], [-3.78, 5.08, 24.57], [-1.85, 6.0, 24.55], [-1.85, 8.8, 24.71], [-3.59, 10.16, 6.96], [-5.39, 6.31, 6.7], [1.8, 3.86, 6.7], [-5.39, 7.62, 8.35], [0.0, 3.8, 8.53], [0.0, 1.27, 8.53], [3.59, 5.08, 10.4], [-5.39, 6.35, 10.33], [1.8, 3.82, 10.33], [1.8, 2.54, 12.12], [0.0, 3.81, 12.12], [0.0, 1.27, 12.12], [0.0, 0.0, 13.91], [-5.39, 6.35, 13.91], [1.8, 3.81, 13.91], [1.8, 2.54, 15.71], [0.0, 3.81, 15.71], [0.0, 1.27, 15.71], [0.0, 0.0, 17.51], [-5.39, 6.35, 17.51], [1.8, 3.81, 17.51], [1.8, 2.54, 19.3], [0.0, 3.81, 19.3], [0.0, 1.27, 19.3], [-3.57, 10.1, 21.1], [-5.45, 6.34, 21.12], [1.81, 3.81, 21.09], [1.79, 2.55, 22.98], [-0.03, 3.83, 22.81], [-0.18, 1.23, 23.01], [-3.58, 10.06, 24.64], [-5.42, 6.25, 24.58], [1.8, 3.82, 24.59], [0.0, 5.08, 6.96], [1.8, 6.31, 6.7], [-1.8, 3.86, 6.7], [-1.79, 2.54, 8.35], [-3.59, 3.8, 8.53], [0.0, 6.35, 8.53], [-0.0, 5.08, 10.4], [-1.8, 1.27, 10.33], [-1.8, 3.82, 10.33], [-1.8, 2.54, 12.12], [-3.59, 3.81, 12.12], [0.0, 6.35, 12.12], [0.0, 5.08, 13.91], [-1.8, 1.27, 13.91], [-1.8, 3.81, 13.91], [-1.8, 2.54, 15.71], [-3.59, 3.81, 15.71], [0.0, 6.35, 15.71], [0.0, 5.08, 17.51], [1.8, 6.35, 17.51], [-1.8, 3.81, 17.51], [-1.8, 2.54, 19.3], [-3.59, 3.81, 19.3], [0.0, 6.35, 19.3], [0.03, 5.1, 21.06], [1.78, 6.36, 21.06], [-1.82, 3.81, 21.06], [-1.78, 2.6, 22.76], [-3.56, 3.8, 22.92], [0.2, 6.34, 23.08], [0.0, 4.96, 24.64], [1.77, 6.05, 25.45], [-1.5, 3.41, 24.78], [-2.92, 6.62, 38.09], [0.15, 1.55, 37.37], [-3.45, 4.32, 37.38], [-4.99, 8.01, 37.42], [1.76, 5.32, 37.7], [-1.02, 7.3, 36.7], [-1.21, 3.51, 36.65], [-3.31, 7.84, 35.49], [0.27, 5.34, 35.63], [-6.39, 5.21, 35.54], [-3.98, 5.43, 35.34], [-1.92, 2.23, 34.67], [1.6, 3.48, 34.46], [-3.29, 4.02, 33.45], [0.26, 1.51, 33.5], [-1.11, 5.39, 33.51], [-1.85, 7.72, 33.46], [2.5, 4.64, 32.5], [-4.69, 5.91, 32.38], [0.29, 5.29, 31.45], [-3.32, 7.84, 31.41], [-2.71, 2.7, 31.4], [-0.28, 2.78, 31.41], [-5.5, 4.67, 30.45], [-1.91, 5.98, 30.33], [0.27, 1.43, 29.34], [-3.28, 4.0, 29.35], [-4.82, 7.96, 29.36], [1.73, 5.21, 29.4], [-1.03, 7.18, 28.38], [-1.09, 3.28, 28.11], [-3.25, 7.73, 27.55], [0.16, 5.28, 27.51], [-6.34, 5.05, 27.38], [-3.89, 5.34, 27.36], [-2.43, 2.53, 26.19]], "largest_force_eV_per_A": 0.052}, "notes_on_the_results": {"warnings": ["Alone, the slab of PdAs₂ has rearranged, moving an atom of As by 1.2 Å. Its bare levels are that slab's, and the work is measured against it."]}, "run_times": ["structure search with the learned potential PET-MAD and D3 (135 atoms): 279 s on 16 vCPUs (AMD EPYC).", "r²SCAN+rVV10 potentials and edges of a bulk crystal in our DFT code (3 atoms): 3 s on 16 vCPUs (AMD EPYC).", "HSE06 band edges of a bulk crystal in our DFT code (3 atoms): 7 s on 16 vCPUs (Intel Xeon).", "r²SCAN+rVV10 relaxation of a slab in our DFT code, 3 runs (36 to 135 atoms): 49 to 823 s each on 16 vCPUs (Intel Xeon).", "r²SCAN+rVV10 single point of a slab in our DFT code, 3 runs (36 to 135 atoms): 76 to 456 s each on 16 vCPUs (Intel Xeon)."]}